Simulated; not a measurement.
{"formula": "SiAsSe3", "space_group": "R-3", "property": "orbital make-up of the electronic states", "method": {"name": "r²SCAN+rVV10, with Löwdin's projections of the states", "program": "our DFT code", "known_error": "In our tests on 61 crystals, our DFT code and VASP agreed within 0.05 eV on a centre and 1 point on a share nine times in ten, but another choice of orbitals often changes a share by 10 to 60% of itself, and typically moves a centre by 0.1 eV, or by 0.3 for an early metal's d and 0.7 for a metal's p."}, "notes": ["Our DFT code projects the states on free atoms' orbitals, made orthogonal by Löwdin's method, and our own script averages over energy, so counts and shares are approximate.", "A shell's centre is the mean energy of the middle 80% of its filled states, over all its element's atoms, and its marks are the means around their 10% and 90% points. Its count includes its share of the bonds, so a formally empty shell has one too.", "Energies are from the valence-band top, and states are counted down to −17 eV. A shell may have gaps between its marks, so its centre is a mean and needn't be a level. Weight in a distant band can pull a mark far out, and the centre too.", "The shares of the highest filled and the lowest empty state are means over any states that are degenerate with them. Those within 0.3 eV can differ, since a flatter band nearby can outweigh that state.", "The rest of the states lies in shells that aren't named, such as most elements' outer s, or in no orbital, as between the atoms.", "These states are calculated without spin–orbit coupling, which would split Se 4p.", "The remaining notes are on the crystal's structure and ground state.", "The gap in r²SCAN+rVV10 is typically 20 to 30% too narrow, by our tests."], "caution": "The crystal's structure or ground state is in some doubt; see the notes after the results.", "structure": {"cell": {"a": 6.425, "c": 21.658}, "sites": [["As", "6c", 0, 0, 0.1943], ["Si", "6c", 0, 0, 0.447], ["Se", "18f", -0.0115, 0.3287, 0.5893]], "relaxed_in": "r²SCAN+rVV10", "starting_structure": "a guess, made by putting other elements into a known structure and scaling its cell"}, "values": {"filled_shells": {"As 4s": {"electrons_per_atom": 1.9, "centre_eV": -10.73, "lower_mark_eV": -15.1, "upper_mark_eV": -2.8}, "As 4p": {"electrons_per_atom": 2.8, "centre_eV": null, "lower_mark_eV": null, "upper_mark_eV": -2.2}, "Si 3p": {"electrons_per_atom": 2.4, "centre_eV": null, "lower_mark_eV": null, "upper_mark_eV": -2.4}, "Se 4p": {"electrons_per_atom": 4.3, "centre_eV": -3.13, "lower_mark_eV": -6.6, "upper_mark_eV": -1.1}}, "shares_within_0.3_eV_of_the_valence_band_top_percent": {"Se 4p": 77, "As 4s": 10, "As 4p": 3, "Si 3p": 3, "the rest": 7}, "shares_within_0.3_eV_of_the_conduction_band_bottom_percent": {"As 4p": 41, "Se 4p": 34, "Si 3p": 10, "As 4s": 1, "the rest": 14}, "shares_of_the_highest_filled_state_percent": {"Se 4p": 78, "As 4s": 10, "As 4p": 2, "Si 3p": 2, "the rest": 9}, "shares_of_the_lowest_empty_state_percent": {"As 4p": 41, "Se 4p": 32, "Si 3p": 12, "As 4s": 1, "the rest": 13}}, "ground_state": {"method": "r²SCAN+rVV10", "program": "our DFT code", "energy_above_hull_meV_per_atom": 66, "magnetic_order": "none"}, "notes_on_the_results": {"notes": ["Part of As 4p lies far down, among the s bands, which pull its lower mark down to −10.8 eV, and can pull its centre too, which comes out at −4.53 eV, so neither is given as a value.", "Part of Si 3p lies far down, among the s bands, which pull its lower mark down to −13.9 eV, and can pull its centre too, which comes out at −5.89 eV, so neither is given as a value.", "The remaining notes are on the crystal's structure and ground state.", "The crystal's relaxation moved far from the starting structure."]}, "run_times": {"this_property": ["Our DFT code, r²SCAN+rVV10 single point with density of states (10 atoms, 5×5×5 k-mesh, 11×11×11 k-mesh for the density of states): 22 s on 16 vCPUs (AMD EPYC)."]}}